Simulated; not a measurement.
{"property": "segregation of a dopant, solute or vacancy to a planar fault", "host": "GaP", "host_structure": "zinc-blende", "fault": "intrinsic stacking fault on (1 1 1)", "guest": "Be on a site of Ga, at a charge of −1", "series": ["Guests on sites of Ga at the intrinsic stacking fault on (1 1 1) in zinc-blende GaP"], "definition": "A segregation energy is that of the cell with the guest at a site, less that with it at the reference, 12.2 Å from the fault's middle. A negative one means that the fault binds the guest. The cell has a uniform background of opposite charge, and no free carriers. The record is for this charge alone, which needn't be the stable one. The fault is polar: in r²SCAN an electron's potential energy steps by −0.003 eV across it, as the height rises towards the cation face. So a negative guest lies 0.003 eV higher anywhere below the fault, until free carriers screen the step. Its energies are shifted to count from the crystal on the other side, with the repeated cell's own field taken out. Every method takes r²SCAN's step, so they agree more than they otherwise would. ", "method": "r²SCAN in VASP 6.6.1, with plane waves and PAW, in a fixed periodic cell of 192 sites, in which the faults lie 25 Å apart and the guest 13.4 Å from its images. The learned potential PET-MAD, which knows no charge, relaxed 24 starts, with the guest or its neighbours pushed off each site. r²SCAN relaxed every atom, from each ideal site, shaken and without symmetry. It took the PAW files P, Ga and Be, and our own optimiser moved the atoms. Any Bader charges are critic2's, on VASP's grid, and any moments are within the PAW spheres. The plane waves had a cutoff of 350 eV, with Gaussian smearing of 0.01 eV, and energies are taken to zero width. The k-mesh was 2×2×1, shifted off Γ. Each final structure was run with and without spin, unless it had closed shells and a gap of over 0.4 eV, and the lower state kept. HSE06 and PBEsol repeated the main sites as single points on r²SCAN's structures, at 350 and 350 eV. The structures were scaled by 1.001 for PBEsol, which brings the pure host to that functional's own volume. HSE06 began from r²SCAN's spin, at the one k-point (¼, ¼, ¼) and with a coarser grid for the orbitals, and its energies add r²SCAN's change from those to its own mesh and grid. There is no spin–orbit coupling, and no vibration or temperature. Neighbours are listed out to 2.89 Å, or to 1.22 times the nearest one's distance if that is more. The clean fault's and the perfect crystal's values are from smaller cells, with their own meshes and cutoffs. VASP's warning BRMIX is harmless where it comes from starting a charged cell with neutral atoms' densities.", "known_errors": "No segregation energy has been checked against a measurement. Wider or longer cells moved ten guests' energies by 0.003 eV (3%) on average, and at most by 0.019. A search with about three times the starts, and harder shakes, changed one of 32 cases drawn at random by over 0.01 eV: an interstitial H, by 0.08. None of those guests had a lone pair. Any checks and tests that are quoted were made in another program, our DFT code, on like cells. On 33 cases in semiconductors, the two programs' segregation energies differed on average by 0.005 eV (2%) in r²SCAN and 0.004 (2%) in HSE06, and at most by 0.04 of 1.5 eV.", "segregation_energy_on_the_site_nearest_the_fault's_middle_eV": {"r2SCAN": 0.043, "HSE06": 0.039, "PBEsol": 0.041}, "agreement": "The methods agree on the sign. They span 0.004, or 10% of their mean size.", "lowest_site_near_the_fault": {"height_ang": -5.94, "segregation_energy_eV": {"r2SCAN": 0.005, "HSE06": 0.002, "PBEsol": 0.005}}, "sites": [{"height_ang": 0.4, "segregation_energy_eV": {"r2SCAN": 0.043, "HSE06": 0.039, "PBEsol": 0.041}, "r2SCAN": {"without_the_guest": {"stacking": "hexagonal", "neighbours_ang": "3 P at 2.369, 1 P at 2.377"}, "neighbours_ang": "3 P at 2.218, 1 P at 2.234", "move_off_the_site_ang": 0.0, "bader_charge_e": 1.6, "gap_on_a_mesh_that_misses_the_band_edges_eV": 1.98}}, {"height_ang": -2.78, "segregation_energy_eV": {"r2SCAN": 0.032, "HSE06": 0.028, "PBEsol": 0.034}, "r2SCAN": {"without_the_guest": {"stacking": "hexagonal", "neighbours_ang": "3 P at 2.369, 1 P at 2.377"}, "neighbours_ang": "3 P at 2.217, 1 P at 2.236", "move_off_the_site_ang": 0.0, "bader_charge_e": 1.6, "gap_on_a_mesh_that_misses_the_band_edges_eV": 1.98}}, {"height_ang": 3.57, "segregation_energy_eV": {"r2SCAN": 0.014}, "r2SCAN": {"without_the_guest": {"stacking": "cubic", "neighbours_ang": "4 P at 2.368"}, "neighbours_ang": "4 P at 2.215", "move_off_the_site_ang": 0.0, "bader_charge_e": 1.6, "gap_on_a_mesh_that_misses_the_band_edges_eV": 1.99}}, {"height_ang": -5.94, "segregation_energy_eV": {"r2SCAN": 0.005, "HSE06": 0.002, "PBEsol": 0.005}, "r2SCAN": {"without_the_guest": {"stacking": "cubic", "neighbours_ang": "4 P at 2.367"}, "neighbours_ang": "4 P at 2.215", "move_off_the_site_ang": 0.0, "bader_charge_e": 1.6, "gap_on_a_mesh_that_misses_the_band_edges_eV": 1.98}}, {"height_ang": 9.88, "segregation_energy_eV": {"r2SCAN": -0.001}, "r2SCAN": {"without_the_guest": {"stacking": "cubic", "neighbours_ang": "4 P at 2.367"}, "neighbours_ang": "4 P at 2.216", "move_off_the_site_ang": 0.0, "bader_charge_e": 1.6, "gap_on_a_mesh_that_misses_the_band_edges_eV": 1.99}}, {"height_ang": -12.25, "role": "the reference", "stands_at_eV": 0.003, "r2SCAN": {"without_the_guest": {"stacking": "cubic", "neighbours_ang": "4 P at 2.367"}, "neighbours_ang": "4 P at 2.215", "move_off_the_site_ang": 0.0, "bader_charge_e": 1.6, "gap_on_a_mesh_that_misses_the_band_edges_eV": 1.98}}], "clean_fault_r2SCAN": {"energy_mJ_per_m2": 45.1, "expansion_along_the_normal_ang": 0.031, "volume_for_each_site_ang3": 20.44}, "perfect_crystal_r2SCAN": {"space_group": "F-43m (216)", "unstrained_cell_to_which_the_indices_refer": {"a_ang": 5.466, "b_ang": 5.466, "c_ang": 5.466, "alpha": 90.0, "beta": 90.0, "gamma": 90.0}, "bulk_modulus_at_fixed_shape_and_sites_GPa": 91, "unstrained_gap_on_its_own_denser_mesh_eV": 1.9}, "structures_r2SCAN": {"about": "The atoms are those nearest the guest, in Å from it, with z along the fault's normal.", "cell_ang": [[11.596, -6.695, 0.0], [0.0, 13.39, 0.0], [0.0, 0.0, 25.28]], "at_a_height_of_0.4_ang": ["Be 0.000 0.000 0.000", "P 1.809 -1.044 -0.743", "P -1.810 -1.044 -0.743", "P -0.001 2.090 -0.743", "P -0.003 -0.001 2.234", "Ga 3.807 -0.018 -0.014", "Ga 1.919 -3.288 -0.014", "Ga 1.886 3.308 -0.014", "Ga -1.921 -3.288 -0.015", "Ga -3.809 -0.018 -0.014", "Ga -1.889 3.307 -0.014", "Ga 1.915 -1.106 -3.105", "Ga -1.917 -1.106 -3.105", "Ga -0.001 2.213 -3.105", "Ga 1.884 -1.088 3.135", "Ga -0.001 2.177 3.135", "Ga -1.889 -1.089 3.136", "P 0.000 0.001 -3.963"], "at_the_reference": ["Be 0.000 0.000 0.000", "P 1.809 1.045 -0.732", "P -0.001 0.000 2.215", "P -0.002 -2.090 -0.733", "P -1.812 1.045 -0.732", "Ga 1.919 1.109 -3.084", "Ga -0.001 -2.217 -3.084", "Ga -1.922 1.109 -3.084", "Ga 1.884 -1.089 3.116", "Ga -1.887 -1.089 3.116", "Ga -0.001 2.177 3.116", "Ga 1.921 3.288 -0.014", "Ga 3.808 0.020 -0.014", "Ga 1.885 -3.309 -0.014", "Ga -1.888 -3.308 -0.013", "Ga -3.810 0.020 -0.014", "Ga -1.924 3.289 -0.014"]}, "run_times": ["r²SCAN relaxation of the perfect crystal, in VASP (2 atoms): 101 s on 16 vCPUs (AMD EPYC).", "r²SCAN relaxation of a fault, with single points of it and of the perfect crystal, in VASP, 2 runs (16 to 28 atoms): 379 to 705 s each on 32 vCPUs (AMD EPYC).", "a search of a guest's sites and forms on the learned potential PET-MAD (192 atoms): 83 s on 16 vCPUs (AMD EPYC).", "r²SCAN runs of the wide cell without a guest, in VASP, 2 runs (192 atoms): 541 to 2,044 s each on 32 vCPUs (AMD EPYC).", "r²SCAN relaxation and single point of a guest at one site, in VASP, 6 runs (192 atoms): 1,505 to 2,400 s each on 32 vCPUs (AMD EPYC).", "HSE06 single points on r²SCAN's structures, in VASP, 4 runs (192 atoms): 1,595 to 1,808 s each on 32 vCPUs (AMD EPYC, Intel Xeon).", "PBEsol search for the perfect crystal's volume, in VASP (2 atoms): 11 s on 16 vCPUs (AMD EPYC).", "PBEsol single points on r²SCAN's structures, in VASP, 4 runs (192 atoms): 188 to 249 s each on 32 vCPUs (AMD EPYC, Intel Xeon)."]}